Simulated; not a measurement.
{"series": "Local modes of O_P(0) across hosts", "what_changes": "the host", "about": "These values are gathered from the members' own records, and the series may have further members that aren't given here. A pair of members is compared in the methods that have both. The methods disagree on it if two put it in opposite orders, each by more than any stated margin, and it's otherwise too close to tell if one is within that margin. Signs are counted likewise. A percentage is null where the mean size is within the margin. Agreement between methods doesn't show that they're right.", "quantities": [{"quantity": "the harmonic wavenumber of the highest local vibrational mode of the defect's light atoms and their neighbours, in cm⁻¹", "methods_and_checks": ["Plane-wave PAW DFT in VASP, by finite displacements, in cells of 64 to 224 sites. Each method relaxes the defect itself, on one fixed lattice. A mode counts as local only outside the host's phonon bands, so a defect with none may still vibrate faster than one whose mode lies in a gap between them. Another method's value is for the mode that is highest in r²SCAN, though it may not be that method's own highest. It's r²SCAN's value times their ratio, which may be from a smaller cell or fewer k-points. A small v is a vacancy. For modes of heavier atoms, r²SCAN passed a check against 45 measured lines in semiconductors, with none in an oxide. It found no mode for one. Its harmonic values of the rest were 2.0% off on average and 9% at worst, and its changes between defects in one host were 8% off, with the right sign in 269 of the 270 that were over 3%. HSE06 was about 2% off, and PBEsol and RPBE 3 to 4% too low."], "members": [{"member": "zinc-blende GaP", "note": "In r²SCAN it lies 3% above the host's phonon bands, but so near them that the longest longitudinal optical waves, which the cell lacks, may reach it. The light atom with the largest share is O (77%), which is nearest to Ga at 2.01 Å and Ga at 2.01 Å.", "r²SCAN": 409.0, "HSE06": 403.0}, {"member": "zinc-blende InP", "note": "In r²SCAN it lies in the gap between the host's phonon bands, from 179 to 295 cm⁻¹. The light atom with the largest share is O (92%), which is nearest to In at 2.32 Å and In at 2.32 Å. It's sensitive to the cell's size.", "r²SCAN": 246.0, "PBEsol": 250.0, "RPBE": 254.0}]}]}